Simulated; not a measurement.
{"material": "C2/c Bi₂Se₃O₁₀(110) on Fm-3m CaF₂(111)", "family": "junctions of semiconductors and insulators", "design": {"substrate": "CaF2", "film": "Bi2Se3O10", "fit": 1}, "method": "One abrupt interface between two stoichiometric slabs in vacuum, at 0 K, with the film strained to the substrate. Indices are on the axes of each space group's standard setting. Each crystal was relaxed beforehand in r²SCAN+rVV10 in VASP. The learned potential PET-MAD ranked its faces and endings, and with D3 chose the arrangement, and but for magnetic metals and some other magnets set the film's thinning and inner displacements and each slab's far face, which DFT holds as they are. r²SCAN+rVV10 in our DFT code (PAW, 480 eV, dipole correction) relaxed up to 6 Å on each side of the interface, and the same atoms of each slab alone, for up to three pairs of endings. The values are those of the pair with the highest work of separation less the cost of its two cuts, which is the potential's less what the bare slabs gain in DFT. Band edges are those of the unstrained bulk crystals in HSE06, plus any spin–orbit shift, lined up by the atoms' potentials in each slab's middle, and followed to the interface along any field there. The spin–orbit shifts of Bi₂Se₃O₁₀ are HSE06's own, on that build. They're how far the whole zone's edges move, against the mean potential, when the coupling is turned on.", "check_against_measurements": {"summary": "The valence offsets were compared with published measurements on 103 pairs, whatever face was measured, and the conduction offsets on 40, many of them derived from measured gaps. They were 0.91 and 0.93 eV off (root mean square). Half of the valence offsets were within 0.38 eV, but 19 missed by over 1 eV, and the worst by 3.9 eV. Sorted afterwards, those with a face that is said to be made neutral by a partly filled plane, or with a warning of a field, did no better than predicting no change, and those with a gap of over 6 eV were about 1.2 eV off. The work and the dipole are unchecked. About a fifth of the library was added after this comparison: most of its magnets, ordered alloys and semimetals, every crystal of over 24 atoms, and those with Pr, Nd or a noble gas.", "properties": {"valence offset": {"bar": "missed, with a mean error in a change of 0.92 eV, against a bar of 0.35 and 1.76 for predicting no change", "least_change_taken_as_resolved": "0.95 eV"}, "conduction offset": {"bar": "missed, with a mean error in a change of 0.70 eV, against a bar of 0.35 and 1.42 for predicting no change", "least_change_taken_as_resolved": "0.95 eV"}}}, "known_limit": "Our DFT code often warns that a k-mesh, which is shifted off Γ, lacks the crystal's symmetry. For 107 bulk crystals with that warning, the HSE06 gaps were within 0.1 eV of VASP's. Its effect on the slabs is untested.", "warnings": ["Only those faces of Bi₂Se₃O₁₀ that have small cells were tried, so it may have one of lower energy.", "Nothing tests how far the two crystals would react in time, or whether this interface could be grown. Other faces, endings or oxygen contents can give very different values."], "caution": "Some of these results are doubtful; see the notes after them.", "substrate": {"formula": "CaF2", "space_group": "Fm-3m", "lattice_lengths_A": [5.427, 5.427, 5.427], "face": "(111)", "cells_in_the_ending": 1, "outer_planes_before_relaxing": "F, Ca at 0.8 Å, F at 1.6 Å", "on_the_relaxed_bare_face": "each element's outermost atom lies at a depth of 0.0 Å for F and 0.8 Å for Ca", "hse06_gap_eV": 9.49, "r2scan_rvv10_gap_without_spin_orbit_coupling_eV": 7.94, "spin_orbit_coupling_included": false, "bare_ionisation_energy_eV": 9.65, "bare_electron_affinity_eV": 0.16}, "film": {"formula": "Bi2Se3O10", "space_group": "C2/c", "lattice_lengths_A": [15.754, 7.417, 8.029], "face": "(110)", "cells_in_the_ending": 1, "outer_planes_before_relaxing": "O, O at 0.3 Å, Se at 0.6 Å, O at 1.0 Å (the cut goes through a plane of O₂, and leaves it partly filled, with O)", "on_the_relaxed_bare_face": "each element's outermost atom lies at a depth of 0.0 Å for O, 0.4 Å for Se and 1.9 Å for Bi", "note": "The lattice lengths are the unstrained crystal's, and the bare levels the strained film's.", "hse06_gap_eV": 4.45, "r2scan_rvv10_gap_without_spin_orbit_coupling_eV": 3.95, "spin_orbit_coupling_included": true, "bare_ionisation_energy_eV": 7.91, "bare_electron_affinity_eV": 3.46}, "fit": "2 cells of Bi₂Se₃O₁₀(110) on 10 of CaF₂(111), with [001] along [10-1], in 127.5 Å² and 360 atoms; the film is strained by +1.8% and −4.4% in the plane and +2.4% along its normal", "values": {"valence_offset_eV": 2.15, "conduction_offset_eV": -2.89, "work_of_separation_J_per_m2": 0.34, "shortest_distance_across_A": 2.18, "interface_dipole_eV": 0.41, "alignment": "straddling (type I), with the lower conduction edge in Bi₂Se₃O₁₀ and the higher valence edge in Bi₂Se₃O₁₀"}, "standard_errors": {}, "definitions": {"valence_offset_eV": "The film's valence edge less the substrate's.", "conduction_offset_eV": "The film's conduction edge less the substrate's.", "work_of_separation_J_per_m2": "The energy to part the interface into two relaxed slabs, with the film still strained.", "shortest_distance_across_A": "The shortest distance between an atom of the substrate and one of the film.", "interface_dipole_eV": "How far joining raises the film's levels against the substrate's, from where a common vacuum level puts them."}, "search": ["the learned potential PET-MAD, with D3's dispersion, relaxed 32 placings, and has a work of separation of 0.36 J/m² for this one", "CaF₂ ends, before relaxing and in one cell of its face, in F, Ca at 0.8 Å, F at 1.6 Å", "Bi₂Se₃O₁₀ ends, before relaxing and in one cell of its face, in O, O at 0.3 Å, Se at 0.6 Å, O at 1.0 Å (the cut goes through a plane of O₂, and leaves it partly filled, with O)"], "other_endings": [], "bonding": "shortest distance across 2.18 Å (Bi–F, the film's atom first); contacts within 1.17 times their covalent radii and 0.7 Å of both atoms' shortest: Bi–F 1.6 per nm² at 2.18–2.31 Å, O–Ca 3.1 per nm² at 2.39–2.56 Å", "structure": {"cell_A": [[-7.675, 0.0, 0.0], [-1.919, -16.616, 0.0], [0.0, 0.0, 53.76]], "symbols": "F Ca F F Ca F F Ca F F Ca F F Ca F F Ca F F Ca F F Ca F F Ca F F Ca F F Ca F F Ca F F Ca F F Ca F F Ca F F Ca F F Ca F F Ca F F Ca F F Ca F F Ca F F Ca F F Ca F F Ca F F Ca F F Ca F F Ca F F Ca F F Ca F F Ca F F Ca F F Ca F F Ca F F Ca F F Ca F F Ca F F Ca F F Ca F F Ca F F Ca F F Ca F F Ca F F Ca F F Ca F F Ca F F Ca F F Ca F F Ca F F Ca F F Ca F F Ca F F Ca F F Ca F F Ca F F Ca F F Ca F F Ca F F Ca F F Ca F F Ca F O O Se O Bi Se O O O O Se O O O Bi Bi O O O Se O O O O Se Bi O Se O O O O Se O Bi Se O O O O Se O O O Bi Bi O O O Se O O O O Se Bi O Se O O O O Se O Bi Se O O O O Se O O O Bi Bi O O O Se O O O O Se Bi O Se O O O O Se O Bi Se O O O O Se O O O Bi Bi O O O Se O O O O Se Bi O Se O O O O Se O Bi Se O O O O Se O O O Bi Bi O O O Se O O O O Se Bi O Se O O O O Se O Bi Se O O O O Se O O O Bi Bi O O O Se O O O O Se Bi O Se O O", "substrate_atoms": 180, "positions_from_the_learned_potential_A": [[-7.67, -13.29, 7.38], [-5.75, -12.19, 8.19], [-7.67, -11.08, 8.98], [-5.76, -12.19, 10.52], [-7.68, -11.08, 11.3], [-7.67, -13.29, 12.09], [-7.67, -11.08, 13.66], [-7.67, -13.29, 14.45], [-5.76, -12.19, 15.23], [-7.67, -13.29, 16.8], [-5.76, -12.19, 17.58], [-7.67, -11.08, 18.36], [-5.77, -12.17, 19.91], [-7.7, -11.04, 20.71], [-7.68, -13.26, 21.41], [-7.72, -10.9, 23.04], [-7.72, -13.38, 23.64], [-5.99, -12.26, 24.47], [-3.83, -13.29, 7.38], [-1.92, -12.19, 8.19], [-3.83, -11.08, 8.98], [-1.92, -12.19, 10.52], [-3.84, -11.08, 11.3], [-3.84, -13.29, 12.09], [-3.84, -11.08, 13.66], [-3.84, -13.29, 14.45], [-1.92, -12.19, 15.23], [-3.84, -13.29, 16.8], [-1.92, -12.19, 17.58], [-3.84, -11.08, 18.36], [-1.93, -12.16, 19.92], [-3.86, -11.07, 20.7], [-3.85, -13.28, 21.46], [-3.92, -11.08, 23.06], [-3.96, -13.29, 23.81], [-1.91, -12.33, 24.23], [-5.75, -9.97, 7.38], [-3.84, -8.86, 8.19], [-5.75, -7.75, 8.98], [-3.84, -8.86, 10.52], [-5.76, -7.75, 11.3], [-5.76, -9.97, 12.09], [-5.76, -7.75, 13.66], [-5.76, -9.97, 14.45], [-3.84, -8.86, 15.23], [-5.76, -9.97, 16.8], [-3.84, -8.86, 17.58], [-5.76, -7.75, 18.36], [-3.85, -8.81, 19.95], [-5.78, -7.76, 20.75], [-5.75, -9.97, 21.49], [-5.91, -7.88, 23.15], [-5.76, -10.06, 23.88], [-3.87, -8.86, 24.66], [-7.67, -6.64, 7.38], [-5.75, -5.54, 8.19], [-7.67, -4.43, 8.98], [-5.76, -5.54, 10.52], [-7.68, -4.43, 11.3], [-7.67, -6.65, 12.09], [-7.67, -4.43, 13.66], [-7.67, -6.65, 14.45], [-5.76, -5.54, 15.23], [-7.67, -6.65, 16.8], [-5.76, -5.54, 17.58], [-7.67, -4.43, 18.36], [-5.73, -5.56, 19.97], [-7.69, -4.44, 20.71], [-7.69, -6.62, 21.56], [-7.74, -4.45, 23.12], [-7.67, -6.58, 23.92], [-5.64, -5.63, 24.44], [-1.91, -9.97, 7.38], [-7.67, -8.86, 8.19], [-1.91, -7.75, 8.98], [-7.67, -8.86, 10.52], [-1.92, -7.75, 11.3], [-1.92, -9.97, 12.09], [-1.92, -7.75, 13.66], [-1.92, -9.97, 14.45], [-7.67, -8.86, 15.23], [-1.92, -9.97, 16.8], [-7.67, -8.86, 17.58], [-1.92, -7.75, 18.36], [-7.69, -8.83, 19.95], [-1.92, -7.76, 20.74], [-1.99, -9.95, 21.51], [-1.79, -7.85, 23.19], [-2.02, -10.06, 23.89], [-7.63, -9.04, 25.25], [-3.83, -6.64, 7.38], [-1.92, -5.54, 8.19], [-3.83, -4.43, 8.98], [-1.92, -5.54, 10.52], [-3.84, -4.43, 11.3], [-3.84, -6.65, 12.09], [-3.84, -4.43, 13.66], [-3.84, -6.65, 14.45], [-1.92, -5.54, 15.23], [-3.84, -6.65, 16.8], [-1.92, -5.54, 17.58], [-3.84, -4.43, 18.36], [-1.94, -5.56, 19.96], [-3.82, -4.41, 20.77], [-3.83, -6.64, 21.64], [-3.78, -4.19, 23.19], [-3.77, -6.73, 23.88], [-1.97, -5.62, 24.74], [-5.75, -3.32, 7.38], [-3.84, -2.22, 8.19], [-5.75, -1.11, 8.98], [-3.84, -2.22, 10.52], [-5.76, -1.11, 11.3], [-5.76, -3.32, 12.09], [-5.76, -1.11, 13.66], [-5.76, -3.32, 14.45], [-3.84, -2.22, 15.23], [-5.76, -3.32, 16.8], [-3.84, -2.22, 17.58], [-5.76, -1.11, 18.36], [-3.83, -2.24, 19.95], [-5.73, -1.12, 20.73], [-5.79, -3.36, 21.52], [-5.54, -1.18, 23.13], [-5.87, -3.34, 23.83], [-3.21, -1.47, 25.35], [-1.91, -3.32, 7.38], [-7.67, -2.22, 8.19], [-1.91, -1.11, 8.98], [-7.67, -2.22, 10.52], [-1.92, -1.11, 11.3], [-1.92, -3.32, 12.09], [-1.92, -1.11, 13.66], [-1.92, -3.32, 14.45], [-7.67, -2.22, 15.23], [-1.92, -3.32, 16.8], [-7.67, -2.22, 17.58], [-1.92, -1.11, 18.36], [-7.66, -2.24, 19.92], [-1.9, -1.14, 20.73], [-1.88, -3.34, 21.53], [-1.98, -1.12, 23.04], [-1.83, -3.26, 24.03], [-7.63, -2.09, 24.54], [-5.75, -16.61, 7.38], [-3.84, -15.51, 8.19], [-5.75, -14.4, 8.98], [-3.84, -15.51, 10.52], [-5.76, -14.4, 11.3], [-3.84, -0.0, 12.09], [-5.76, -14.4, 13.66], [-3.84, 0.0, 14.45], [-3.84, -15.51, 15.23], [-3.84, 0.0, 16.8], [-3.84, -15.51, 17.58], [-5.76, -14.4, 18.36], [-3.81, -15.53, 19.92], [-5.75, -14.4, 20.65], [-5.74, -16.6, 21.45], [-5.78, -14.4, 22.94], [-5.7, -16.48, 23.81], [-3.8, -15.44, 24.59], [-9.59, -16.61, 7.38], [-7.67, -15.51, 8.19], [-1.91, -14.4, 8.98], [-7.67, -15.51, 10.52], [-1.92, -14.4, 11.3], [-7.67, -0.0, 12.09], [-1.92, -14.4, 13.66], [0.0, 0.0, 14.45], [-7.67, -15.51, 15.23], [0.0, 0.0, 16.8], [-7.67, -15.51, 17.58], [-1.92, -14.4, 18.36], [-7.69, -15.52, 19.93], [-1.94, -14.41, 20.67], [-7.63, -0.09, 21.53], [-1.94, -14.5, 22.92], [-1.92, -16.58, 23.83], [-7.67, -15.47, 24.59], [-7.21, -12.11, 46.38], [-4.71, -11.23, 45.9], [-6.27, -10.72, 46.03], [-2.26, -11.32, 44.88], [-8.19, -12.67, 44.44], [-2.57, -9.61, 44.94], [-8.52, -15.32, 44.57], [-1.07, -8.99, 44.52], [-3.4, -16.36, 44.69], [-6.64, -10.86, 44.26], [-2.36, -15.34, 43.93], [-6.11, -13.73, 43.76], [-2.85, -13.76, 44.02], [-3.51, -9.64, 43.49], [-4.23, -11.78, 43.35], [-7.32, -9.23, 42.8], [-8.32, -11.29, 42.41], [-6.11, -15.96, 42.11], [-2.48, -15.81, 42.34], [-6.28, -14.32, 42.21], [-5.37, -10.55, 41.69], [-5.14, -13.55, 41.34], [-2.98, -11.9, 41.42], [-7.82, -14.08, 41.68], [-1.42, -11.61, 40.9], [-3.58, -8.32, 40.85], [-1.57, -9.93, 40.39], [-5.29, -11.09, 40.02], [-7.07, -7.99, 39.95], [-6.9, -10.88, 39.62], [-1.86, -15.11, 39.71], [-4.58, -9.69, 39.38], [-3.48, -14.9, 39.3], [-7.21, -16.07, 38.92], [-8.12, -9.39, 38.5], [-7.32, -14.41, 38.34], [-8.84, -11.86, 38.04], [-5.69, -14.24, 37.94], [-3.81, -12.29, 37.74], [-3.34, -15.38, 37.6], [-2.46, -11.67, 37.05], [-6.4, -10.13, 36.97], [-2.52, -10.03, 36.84], [-8.01, -14.71, 36.8], [-4.27, -8.37, 36.51], [-4.49, -14.18, 36.06], [-8.42, -7.84, 35.75], [-6.24, -12.53, 35.74], [-2.36, -12.42, 35.58], [-6.29, -10.89, 35.51], [-2.54, -15.49, 34.96], [-4.94, -10.27, 34.83], [-3.07, -8.31, 34.62], [-7.58, -10.7, 34.51], [-1.44, -8.15, 34.22], [-8.31, -13.16, 34.06], [-6.36, -14.8, 33.63], [-2.4, -15.97, 33.26], [-4.19, -12.87, 33.19], [-4.01, -15.76, 32.86], [-1.85, -11.68, 32.95], [-1.69, -14.56, 32.61], [-3.47, -11.47, 32.54], [-7.2, -12.64, 32.15], [-5.21, -14.29, 31.69], [-7.33, -11.0, 31.53], [-1.08, -8.36, 31.18], [-5.68, -10.85, 31.17], [-3.76, -8.77, 30.86], [-3.34, -12.01, 30.86], [-2.38, -8.19, 30.18], [-3.62, -15.21, 30.09], [-7.24, -14.95, 29.98], [-8.03, -11.35, 30.01], [-9.08, -13.41, 29.71], [-4.45, -10.84, 29.3], [-5.45, -12.79, 29.01], [-6.3, -9.05, 29.2], [-2.21, -9.0, 28.76], [-3.56, -15.79, 28.53], [-2.65, -12.19, 28.33], [-2.15, -15.13, 27.98], [-7.83, -13.13, 27.89], [-4.89, -15.51, 27.66], [-6.21, -12.88, 27.47], [-8.0, -9.75, 27.4], [-6.27, -11.14, 27.2], [-2.39, -12.45, 26.6], [-3.95, -12.39, 26.07], [-1.88, -10.79, 26.29], [-2.42, -3.8, 46.38], [-7.59, -2.92, 45.9], [-1.48, -2.42, 46.03], [-5.14, -3.01, 44.88], [-3.39, -4.36, 44.44], [-5.45, -1.3, 44.94], [-3.73, -7.01, 44.57], [-3.95, -0.68, 44.52], [-6.28, -8.05, 44.69], [-1.84, -2.55, 44.26], [-5.23, -7.03, 43.93], [-1.31, -5.42, 43.76], [-5.72, -5.45, 44.02], [-6.39, -1.33, 43.49], [-7.11, -3.47, 43.35], [-2.52, -0.92, 42.8], [-3.53, -2.98, 42.41], [-1.31, -7.65, 42.11], [-5.35, -7.5, 42.34], [-1.48, -6.01, 42.21], [-0.58, -2.24, 41.69], [-8.02, -5.24, 41.34], [-5.86, -3.6, 41.42], [-3.02, -5.77, 41.68], [-4.3, -3.3, 40.9], [-6.46, -0.02, 40.85], [-4.45, -1.62, 40.39], [-0.49, -2.78, 40.02], [-4.2, -16.3, 39.95], [-2.11, -2.58, 39.62], [-4.74, -6.8, 39.71], [-7.46, -1.38, 39.38], [-6.36, -6.59, 39.3], [-2.41, -7.77, 38.92], [-3.33, -1.08, 38.5], [-2.52, -6.1, 38.34], [-4.04, -3.55, 38.04], [-0.89, -5.93, 37.94], [-6.69, -3.98, 37.74], [-6.22, -7.08, 37.6], [-5.34, -3.36, 37.05], [-1.6, -1.82, 36.97], [-5.4, -1.73, 36.84], [-3.21, -6.41, 36.8], [-7.15, -0.07, 36.51], [-7.36, -5.87, 36.06], [-5.54, -16.15, 35.75], [-1.44, -4.22, 35.74], [-5.24, -4.12, 35.58], [-1.49, -2.58, 35.51], [-5.42, -7.18, 34.96], [-7.81, -1.96, 34.83], [-5.94, -0.0, 34.62], [-2.78, -2.39, 34.51], [-6.24, -16.45, 34.22], [-3.51, -4.86, 34.06], [-1.56, -6.49, 33.63], [-5.27, -7.66, 33.26], [-7.06, -4.56, 33.19], [-6.89, -7.45, 32.86], [-4.73, -3.37, 32.95], [-4.57, -6.25, 32.61], [-6.35, -3.16, 32.54], [-2.4, -4.33, 32.15], [-8.13, -5.95, 31.73], [-2.56, -2.63, 31.62], [-4.03, -0.16, 31.24], [-0.95, -2.4, 31.16], [-6.72, -0.53, 30.87], [-6.26, -3.66, 30.87], [-7.23, -16.59, 30.21], [-6.44, -6.49, 30.1], [-2.4, -6.54, 29.95], [-3.35, -2.93, 30.14], [-4.31, -5.01, 29.92], [-7.38, -2.39, 29.31], [-0.85, -4.28, 28.94], [-1.49, -0.86, 28.55], [-5.19, -0.81, 28.8], [-6.16, -7.46, 28.79], [-5.68, -3.99, 28.39], [-4.65, -7.04, 28.32], [-3.24, -4.57, 28.0], [-7.29, -7.23, 27.61], [-1.56, -4.76, 27.47], [-3.49, -2.21, 27.39], [-1.72, -3.27, 26.6], [-5.64, -4.71, 26.77], [-7.2, -4.47, 26.26], [-4.88, -3.33, 26.02]], "relaxed_positions_A": [[-7.67, -13.29, 7.38], [-5.75, -12.19, 8.19], [-7.67, -11.08, 8.98], [-5.76, -12.19, 10.52], [-7.68, -11.08, 11.3], [-7.67, -13.29, 12.09], [-7.67, -11.08, 13.66], [-7.67, -13.29, 14.45], [-5.76, -12.19, 15.23], [-7.67, -13.29, 16.8], [-5.76, -12.19, 17.58], [-7.67, -11.08, 18.36], [-5.77, -12.17, 19.9], [-7.69, -11.04, 20.71], [-7.68, -13.26, 21.42], [-7.72, -10.88, 23.03], [-7.71, -13.38, 23.66], [-5.98, -12.25, 24.45], [-3.83, -13.29, 7.38], [-1.92, -12.19, 8.19], [-3.83, -11.08, 8.98], [-1.92, -12.19, 10.52], [-3.84, -11.08, 11.3], [-3.84, -13.29, 12.09], [-3.84, -11.08, 13.66], [-3.84, -13.29, 14.45], [-1.92, -12.19, 15.23], [-3.84, -13.29, 16.8], [-1.92, -12.19, 17.58], [-3.84, -11.08, 18.36], [-1.93, -12.17, 19.91], [-3.86, -11.07, 20.69], [-3.85, -13.28, 21.44], [-3.92, -11.07, 23.04], [-3.95, -13.29, 23.8], [-1.91, -12.32, 24.17], [-5.75, -9.97, 7.38], [-3.84, -8.86, 8.19], [-5.75, -7.75, 8.98], [-3.84, -8.86, 10.52], [-5.76, -7.75, 11.3], [-5.76, -9.97, 12.09], [-5.76, -7.75, 13.66], [-5.76, -9.97, 14.45], [-3.84, -8.86, 15.23], [-5.76, -9.97, 16.8], [-3.84, -8.86, 17.58], [-5.76, -7.75, 18.36], [-3.85, -8.81, 19.94], [-5.77, -7.76, 20.74], [-5.75, -9.97, 21.47], [-5.92, -7.88, 23.11], [-5.76, -10.05, 23.87], [-3.88, -8.85, 24.61], [-7.67, -6.64, 7.38], [-5.75, -5.54, 8.19], [-7.67, -4.43, 8.98], [-5.76, -5.54, 10.52], [-7.68, -4.43, 11.3], [-7.67, -6.65, 12.09], [-7.67, -4.43, 13.66], [-7.67, -6.65, 14.45], [-5.76, -5.54, 15.23], [-7.67, -6.65, 16.8], [-5.76, -5.54, 17.58], [-7.67, -4.43, 18.36], [-5.73, -5.56, 19.96], [-7.69, -4.44, 20.71], [-7.69, -6.62, 21.54], [-7.74, -4.45, 23.1], [-7.67, -6.59, 23.9], [-5.63, -5.64, 24.38], [-1.91, -9.97, 7.38], [-7.67, -8.86, 8.19], [-1.91, -7.75, 8.98], [-7.67, -8.86, 10.52], [-1.92, -7.75, 11.3], [-1.92, -9.97, 12.09], [-1.92, -7.75, 13.66], [-1.92, -9.97, 14.45], [-7.67, -8.86, 15.23], [-1.92, -9.97, 16.8], [-7.67, -8.86, 17.58], [-1.92, -7.75, 18.36], [-7.69, -8.84, 19.94], [-1.91, -7.76, 20.73], [-1.98, -9.96, 21.49], [-1.78, -7.84, 23.16], [-2.02, -10.05, 23.87], [-7.61, -9.01, 25.22], [-3.83, -6.64, 7.38], [-1.92, -5.54, 8.19], [-3.83, -4.43, 8.98], [-1.92, -5.54, 10.52], [-3.84, -4.43, 11.3], [-3.84, -6.65, 12.09], [-3.84, -4.43, 13.66], [-3.84, -6.65, 14.45], [-1.92, -5.54, 15.23], [-3.84, -6.65, 16.8], [-1.92, -5.54, 17.58], [-3.84, -4.43, 18.36], [-1.94, -5.56, 19.94], [-3.82, -4.41, 20.77], [-3.82, -6.64, 21.62], [-3.78, -4.18, 23.16], [-3.76, -6.72, 23.86], [-1.96, -5.61, 24.7], [-5.75, -3.32, 7.38], [-3.84, -2.22, 8.19], [-5.75, -1.11, 8.98], [-3.84, -2.22, 10.52], [-5.76, -1.11, 11.3], [-5.76, -3.32, 12.09], [-5.76, -1.11, 13.66], [-5.76, -3.32, 14.45], [-3.84, -2.22, 15.23], [-5.76, -3.32, 16.8], [-3.84, -2.22, 17.58], [-5.76, -1.11, 18.36], [-3.83, -2.24, 19.94], [-5.73, -1.13, 20.72], [-5.79, -3.36, 21.5], [-5.53, -1.19, 23.11], [-5.87, -3.34, 23.82], [-3.18, -1.44, 25.36], [-1.91, -3.32, 7.38], [-7.67, -2.22, 8.19], [-1.91, -1.11, 8.98], [-7.67, -2.22, 10.52], [-1.92, -1.11, 11.3], [-1.92, -3.32, 12.09], [-1.92, -1.11, 13.66], [-1.92, -3.32, 14.45], [-7.67, -2.22, 15.23], [-1.92, -3.32, 16.8], [-7.67, -2.22, 17.58], [-1.92, -1.11, 18.36], [-7.66, -2.23, 19.91], [-1.9, -1.14, 20.72], [-1.88, -3.34, 21.5], [-1.99, -1.14, 23.03], [-1.83, -3.27, 24.02], [-7.63, -2.09, 24.5], [-5.75, -16.61, 7.38], [-3.84, -15.51, 8.19], [-5.75, -14.4, 8.98], [-3.84, -15.51, 10.52], [-5.76, -14.4, 11.3], [-3.84, -0.0, 12.09], [-5.76, -14.4, 13.66], [-3.84, 0.0, 14.45], [-3.84, -15.51, 15.23], [-3.84, 0.0, 16.8], [-3.84, -15.51, 17.58], [-5.76, -14.4, 18.36], [-3.81, -15.53, 19.92], [-5.75, -14.4, 20.65], [-5.74, -16.6, 21.44], [-5.77, -14.41, 22.94], [-5.7, -16.49, 23.8], [-3.8, -15.45, 24.55], [-9.59, -16.61, 7.38], [-7.67, -15.51, 8.19], [-1.91, -14.4, 8.98], [-7.67, -15.51, 10.52], [-1.92, -14.4, 11.3], [-7.67, -0.0, 12.09], [-1.92, -14.4, 13.66], [0.0, 0.0, 14.45], [-7.67, -15.51, 15.23], [0.0, 0.0, 16.8], [-7.67, -15.51, 17.58], [-1.92, -14.4, 18.36], [-7.69, -15.52, 19.92], [-1.93, -14.41, 20.67], [-7.63, -0.09, 21.52], [-1.93, -14.5, 22.91], [-1.92, -16.58, 23.82], [-7.67, -15.49, 24.56], [-7.22, -12.1, 46.35], [-4.72, -11.22, 45.86], [-6.28, -10.72, 46.0], [-2.27, -11.31, 44.85], [-8.19, -12.66, 44.41], [-2.58, -9.6, 44.91], [-8.53, -15.31, 44.54], [-1.08, -8.98, 44.48], [-3.41, -16.35, 44.65], [-6.65, -10.85, 44.23], [-2.36, -15.33, 43.9], [-6.11, -13.72, 43.73], [-2.86, -13.75, 43.99], [-3.52, -9.63, 43.46], [-4.24, -11.77, 43.32], [-7.33, -9.22, 42.77], [-8.33, -11.28, 42.38], [-6.12, -15.95, 42.08], [-2.49, -15.8, 42.31], [-6.29, -14.31, 42.18], [-5.38, -10.54, 41.66], [-5.15, -13.54, 41.31], [-2.99, -11.9, 41.39], [-7.83, -14.07, 41.65], [-1.43, -11.6, 40.87], [-3.59, -8.32, 40.82], [-1.58, -9.92, 40.36], [-5.29, -11.08, 39.99], [-7.08, -7.98, 39.92], [-6.91, -10.88, 39.59], [-1.87, -15.1, 39.68], [-4.59, -9.68, 39.34], [-3.49, -14.89, 39.27], [-7.21, -16.07, 38.89], [-8.13, -9.38, 38.47], [-7.32, -14.4, 38.31], [-8.85, -11.85, 38.01], [-5.7, -14.23, 37.91], [-3.82, -12.28, 37.7], [-3.35, -15.38, 37.57], [-2.47, -11.66, 37.02], [-6.41, -10.12, 36.94], [-2.53, -10.03, 36.8], [-8.02, -14.71, 36.77], [-4.28, -8.37, 36.48], [-4.49, -14.17, 36.02], [-8.43, -7.83, 35.72], [-6.25, -12.52, 35.7], [-2.37, -12.42, 35.55], [-6.3, -10.88, 35.48], [-2.55, -15.48, 34.93], [-4.94, -10.26, 34.8], [-3.07, -8.3, 34.59], [-7.59, -10.69, 34.48], [-1.45, -8.14, 34.19], [-8.32, -13.16, 34.03], [-6.37, -14.79, 33.59], [-2.4, -15.96, 33.23], [-4.19, -12.86, 33.16], [-4.02, -15.75, 32.82], [-1.86, -11.67, 32.91], [-1.7, -14.55, 32.58], [-3.48, -11.46, 32.51], [-7.2, -12.63, 32.12], [-5.21, -14.28, 31.66], [-7.34, -10.99, 31.5], [-1.08, -8.36, 31.15], [-5.69, -10.82, 31.14], [-3.75, -8.79, 30.82], [-3.35, -12.01, 30.83], [-2.38, -8.19, 30.15], [-3.58, -15.2, 30.09], [-7.27, -14.95, 29.97], [-8.04, -11.34, 29.98], [-9.09, -13.4, 29.68], [-4.46, -10.83, 29.29], [-5.44, -12.8, 29.0], [-6.31, -9.04, 29.17], [-2.19, -8.98, 28.71], [-3.56, -15.77, 28.52], [-2.63, -12.14, 28.3], [-2.17, -15.08, 27.95], [-7.82, -13.21, 27.85], [-4.91, -15.48, 27.68], [-6.2, -12.89, 27.46], [-7.99, -9.72, 27.38], [-6.29, -11.16, 27.22], [-2.38, -12.42, 26.58], [-3.93, -12.37, 26.04], [-1.85, -10.77, 26.24], [-2.42, -3.8, 46.35], [-7.6, -2.91, 45.86], [-1.48, -2.41, 46.0], [-5.15, -3.0, 44.85], [-3.4, -4.35, 44.41], [-5.45, -1.29, 44.91], [-3.73, -7.0, 44.54], [-3.96, -0.67, 44.48], [-6.28, -8.04, 44.65], [-1.85, -2.54, 44.23], [-5.24, -7.02, 43.9], [-1.32, -5.42, 43.73], [-5.73, -5.44, 43.99], [-6.4, -1.32, 43.46], [-7.12, -3.46, 43.32], [-2.53, -0.91, 42.77], [-3.54, -2.97, 42.38], [-1.32, -7.64, 42.08], [-5.36, -7.49, 42.31], [-1.49, -6.0, 42.18], [-0.59, -2.23, 41.66], [-8.02, -5.24, 41.31], [-5.87, -3.59, 41.39], [-3.03, -5.76, 41.65], [-4.31, -3.29, 40.87], [-6.47, -0.01, 40.82], [-4.46, -1.61, 40.36], [-0.5, -2.78, 39.99], [-4.2, -16.29, 39.92], [-2.12, -2.57, 39.59], [-4.75, -6.79, 39.68], [-7.47, -1.37, 39.34], [-6.37, -6.58, 39.27], [-2.42, -7.76, 38.89], [-3.34, -1.08, 38.47], [-2.53, -6.09, 38.31], [-4.05, -3.54, 38.01], [-0.9, -5.92, 37.91], [-6.7, -3.98, 37.7], [-6.23, -7.07, 37.57], [-5.35, -3.35, 37.02], [-1.61, -1.81, 36.94], [-5.41, -1.72, 36.8], [-3.22, -6.4, 36.77], [-7.16, -0.06, 36.48], [-7.37, -5.86, 36.02], [-5.55, -16.14, 35.72], [-1.45, -4.21, 35.7], [-5.25, -4.11, 35.55], [-1.5, -2.58, 35.48], [-5.43, -7.17, 34.93], [-7.82, -1.95, 34.8], [-5.95, 0.0, 34.59], [-2.79, -2.38, 34.48], [-6.25, -16.45, 34.19], [-3.52, -4.85, 34.03], [-1.57, -6.48, 33.59], [-5.28, -7.65, 33.23], [-7.07, -4.55, 33.16], [-6.9, -7.44, 32.82], [-4.74, -3.36, 32.91], [-4.58, -6.25, 32.58], [-6.36, -3.15, 32.51], [-2.41, -4.32, 32.12], [-8.13, -5.94, 31.71], [-2.56, -2.62, 31.59], [-4.01, -0.15, 31.17], [-0.96, -2.38, 31.12], [-6.69, -0.56, 30.84], [-6.28, -3.66, 30.84], [-7.21, -16.59, 30.16], [-6.43, -6.48, 30.08], [-2.4, -6.54, 29.93], [-3.36, -2.92, 30.11], [-4.3, -5.0, 29.9], [-7.37, -2.39, 29.28], [-0.83, -4.3, 28.91], [-1.48, -0.83, 28.51], [-5.19, -0.79, 28.74], [-6.15, -7.45, 28.77], [-5.66, -3.98, 28.35], [-4.63, -7.05, 28.33], [-3.23, -4.59, 27.97], [-7.26, -7.21, 27.58], [-1.55, -4.77, 27.45], [-3.47, -2.21, 27.38], [-1.71, -3.28, 26.58], [-5.62, -4.7, 26.73], [-7.16, -4.46, 26.2], [-4.84, -3.33, 25.98]], "largest_force_eV_per_A": 0.035}, "notes_on_the_results": {"warnings": ["Bi₂Se₃O₁₀'s bare levels, and so the dipole, are those of its partly filled plane, and may be far from a real surface's. So may the line-up, where the crystals hardly bond.", "The joined cell has rearranged, moving an atom of F in CaF₂ by 1.3 Å, and another search could end elsewhere.", "The comparison with measurements had no search of the whole zone, and took every spin–orbit shift from r²SCAN, so it doesn't test how the edges of Bi₂Se₃O₁₀ are found here."]}, "run_times": ["structure search with the learned potential PET-MAD and D3 (360 atoms): 1,405 s on 16 vCPUs (Intel Xeon).", "r²SCAN+rVV10 potentials and edges of a bulk crystal in our DFT code, 2 runs (3 to 30 atoms): 9 to 12 s each on 16 vCPUs (AMD EPYC, Intel Xeon).", "HSE06 band edges of a bulk crystal in our DFT code (3 atoms): 5 s on 16 vCPUs (Intel Xeon).", "HSE06 band edges of a bulk crystal in our DFT code (30 atoms): 10 s on 60 vCPUs (AMD EPYC).", "r²SCAN+rVV10 relaxation of a slab in our DFT code, 3 runs (180 to 360 atoms): 176 to 1,673 s each on 16 vCPUs (AMD EPYC).", "r²SCAN+rVV10 single point of a slab in our DFT code (360 atoms): 1,372 s on 60 vCPUs (Intel Xeon).", "r²SCAN+rVV10 single point of a slab in our DFT code, 2 runs (180 atoms): 168 to 171 s each on 16 vCPUs (AMD EPYC).", "HSE06 band edges of CaF₂, at listed points and over the zone, in our DFT code (3 atoms): 7 s on 16 vCPUs (AMD EPYC).", "HSE06 band edges of Bi₂Se₃O₁₀, at listed points and over the zone, in our DFT code (30 atoms): 31 s on 16 vCPUs (Intel Xeon).", "HSE06 band edges of Bi₂Se₃O₁₀ over the zone, without and with spin–orbit coupling, each started from r²SCAN, in our DFT code (30 atoms): 659 s on 16 vCPUs (Intel Xeon)."]}